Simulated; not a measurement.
{"series": "The ideal strength of C49 crystals in tension along [0 0 1]", "what_changes": "the crystal", "about": "These values are gathered from the members' own records, and the series may have further members that aren't given here. A pair of members is compared in the methods that have both. The methods disagree on it if two put it in opposite orders, each by more than any stated margin, and it's otherwise too close to tell if one is within that margin. Signs are counted likewise. A percentage is null where the mean size is within the margin. Agreement between methods doesn't show that they're right.", "quantities": [{"quantity": "the peak stress, in GPa", "methods_and_checks": ["The ideal strength is the first peak of the true stress against the engineering strain, along a path that keeps the cell's periodicity and the symmetry that the load leaves. It is an upper bound for a crystal with no defects, and real ones usually fail far below it. Each functional followed its own path in VASP 6.6.1 (a patched build). On the cases calculated so far, the main method missed its check against published measurements, most of them taken from abstracts or at second hand: the limit in tension should be at least the strength of the best whiskers, nanowires and sheets, and was 2.4 times that at the median of 31 axes. But it was over 10% below in 5, mostly fcc metals along [1 1 0], whose measurements are themselves doubtful. Over all, the order was right in 84% of the pairs whose measurements differ by over 30%."], "members": [{"member": "C49 TiSi2", "note": "In r²SCAN the path becomes unstable at very roughly 13.1% strain and 24.7 GPa, which is 86% of its highest stress, by a long elastic wave that runs along about (0, -1, 0) in x, y and z and moves the atoms along (0, 0, 1), or else by a phonon at Γ, which is imaginary in the same test. The tests place it only between 24.3 and 26.3 GPa. Beyond that the crystal would leave this path. It may fail there, or turn into a less symmetric form that carries more, which wasn't followed.", "r2SCAN": 28.8, "PBEsol": 26.1, "RPBE": 24.1}, {"member": "C49 ZrSi2", "note": "In r²SCAN the path becomes unstable at about 8.9% strain and 17.0 GPa, which is 60% of its highest stress, by a soft phonon at Γ. Beyond that the crystal would leave this path. It may fail there, or turn into a less symmetric form that carries more, which wasn't followed.", "r2SCAN": 28.4, "PBEsol": 25.9, "RPBE": 24.5}, {"member": "C49 HfSi2", "note": "In r²SCAN the path becomes unstable at about 10.7% strain and 18.3 GPa, which is 65% of its highest stress, by a soft phonon at Γ. Beyond that the crystal would leave this path. It may fail there, or turn into a less symmetric form that carries more, which wasn't followed.", "r2SCAN": 28.2, "PBEsol": 25.2, "RPBE": 23.4}], "agreement": {"margin": 0.2, "all methods": {"on_each_member's_sign": {"agree": 3, "disagree": 0}, "on_each_pair's_order": {"agree": 1, "disagree": 1, "too_close_to_tell": 1}}, "PBEsol against r2SCAN": {"on_each_member's_sign": {"agree": 3, "disagree": 0}, "on_each_pair's_order": {"agree": 1, "disagree": 0, "too_close_to_tell": 2}, "mean_difference": -2.73, "mean_absolute_difference_as_percent_of_the_mean_size": 9.6, "mean_absolute_difference_in_changes_between_members_as_percent_of_their_mean_size": 83.3}, "RPBE against r2SCAN": {"on_each_member's_sign": {"agree": 3, "disagree": 0}, "on_each_pair's_order": {"agree": 1, "disagree": 1, "too_close_to_tell": 1}, "mean_difference": -4.47, "mean_absolute_difference_as_percent_of_the_mean_size": 15.7, "mean_absolute_difference_in_changes_between_members_as_percent_of_their_mean_size": 150.0}}}, {"quantity": "the strain at the peak, in per cent", "methods_and_checks": ["The ideal strength is the first peak of the true stress against the engineering strain, along a path that keeps the cell's periodicity and the symmetry that the load leaves. It is an upper bound for a crystal with no defects, and real ones usually fail far below it. Each functional followed its own path in VASP 6.6.1 (a patched build). On the cases calculated so far, the main method missed its check against published measurements, most of them taken from abstracts or at second hand: the limit in tension should be at least the strength of the best whiskers, nanowires and sheets, and was 2.4 times that at the median of 31 axes. But it was over 10% below in 5, mostly fcc metals along [1 1 0], whose measurements are themselves doubtful. Over all, the order was right in 84% of the pairs whose measurements differ by over 30%."], "members": [{"member": "C49 TiSi2", "note": "In r²SCAN the path becomes unstable at very roughly 13.1% strain and 24.7 GPa, which is 86% of its highest stress, by a long elastic wave that runs along about (0, -1, 0) in x, y and z and moves the atoms along (0, 0, 1), or else by a phonon at Γ, which is imaginary in the same test. The tests place it only between 24.3 and 26.3 GPa. Beyond that the crystal would leave this path. It may fail there, or turn into a less symmetric form that carries more, which wasn't followed.", "r2SCAN": 20.0, "PBEsol": 17.5, "RPBE": 20.0}, {"member": "C49 ZrSi2", "note": "In r²SCAN the path becomes unstable at about 8.9% strain and 17.0 GPa, which is 60% of its highest stress, by a soft phonon at Γ. Beyond that the crystal would leave this path. It may fail there, or turn into a less symmetric form that carries more, which wasn't followed.", "r2SCAN": 25.0, "PBEsol": 20.0, "RPBE": 23.1}, {"member": "C49 HfSi2", "note": "In r²SCAN the path becomes unstable at about 10.7% strain and 18.3 GPa, which is 65% of its highest stress, by a soft phonon at Γ. Beyond that the crystal would leave this path. It may fail there, or turn into a less symmetric form that carries more, which wasn't followed.", "r2SCAN": 25.0, "PBEsol": 21.2, "RPBE": 22.5}], "agreement": {"margin": 2.0, "all methods": {"on_each_member's_sign": {"agree": 3, "disagree": 0}, "on_each_pair's_order": {"agree": 2, "disagree": 0, "too_close_to_tell": 1}}, "PBEsol against r2SCAN": {"on_each_member's_sign": {"agree": 3, "disagree": 0}, "on_each_pair's_order": {"agree": 2, "disagree": 0, "too_close_to_tell": 1}, "mean_difference": -3.77, "mean_absolute_difference_as_percent_of_the_mean_size": 16.1, "mean_absolute_difference_in_changes_between_members_as_percent_of_their_mean_size": 50.0}, "RPBE against r2SCAN": {"on_each_member's_sign": {"agree": 3, "disagree": 0}, "on_each_pair's_order": {"agree": 2, "disagree": 0, "too_close_to_tell": 1}, "mean_difference": -1.47, "mean_absolute_difference_as_percent_of_the_mean_size": 6.3, "mean_absolute_difference_in_changes_between_members_as_percent_of_their_mean_size": 50.0}}}]}